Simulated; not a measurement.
{"film": "amorphous In–Ga–Zn oxide (In:Ga:Zn = 4:2:3)", "defect": "an oxygen vacancy", "series": "Oxygen vacancies in amorphous In–Ga–Zn oxide (In:Ga:Zn = 4:2:3), from site to site", "method": "Plane-wave PAW DFT in our DFT code, at the one k-point (¼, ¼, ¼) and at the film's own fixed lattice. r²SCAN found the structures, with the middle of a smooth cutoff at 330 eV in the searches and then at 540 eV. HSE06, DD-PBE0 and HISS are single points at those structures, at 510 eV. DD-PBE0 has 1/ε∞ = 0.267 of exact exchange, by the film's calculated ε∞, and HISS is a double range-separated hybrid. An even number of electrons was relaxed without spin, and then tested for a lower magnetic state in r²SCAN, but in the hybrids only at saddles with a narrow gap. \"HSE06, relaxed\" is no single point, but has each structure converged again in HSE06. At each charge DFT relaxed starting structures about the site, and for a full shell that stayed there a learned potential proposed more. The lowest form at the site was taken, which needn't be the lowest in the cell. Where hops were searched, it then settled, step by step, into any lower minimum that it reaches with its electrons kept, either over less than 0.2 eV or, if that minimum is no hop away, by a way no higher than its lowest hop. Values are for the settled form unless they say otherwise. A vacancy lies at that O site of the perfect film which is left over when all O are matched to those by the least movement, so it can move while trapped electrons stay on some of the same metals. An ionised one often settles at another site, and its main level then includes that move. Annealing, which wasn't done, would let an ionised one find lower sites and the glass close up further about it, and so raise its levels. A hop moves an O or H by over 1.5 Å to another site, or changes what an H is bonded to. It keeps any trapped electrons at every minimum and saddle on its way, and in r²SCAN has a barrier back of at least 0.15 eV. Its barrier is r²SCAN's highest saddle over the start, with no zero-point energy or correction for images. Where it has several, those within 0.1 eV of that one were tested too, and some lower ones, as where its prefactor is large. Its rate adds the waiting time over any of them that lengthens the wait by a quarter or more in some method. An untested one may still be the slowest. A rate is along that one way, and counts no time in any minimum but the start. A hop's end may fall further. A single hop may be undone, so these aren't the activation energies of diffusion. Climbing-image nudged elastic bands (NEBs) ran towards the likeliest neighbouring minima. A saddle was sought at each hump, and any that converged was relaxed down both sides, until saddles, or NEBs with no hump, joined the two ends, or a few rounds had run. The lowest hops found are given, with each sort of end in turn. Rates are from harmonic transition-state theory with quantum modes and no thermal expansion, times Skodje and Truhlar's tunnelling factor for a parabolic barrier. A prefactor is one saddle's rate divided by exp(−barrier/kT), so it includes the zero-point energy, which the barrier leaves out. Every method's rate has r²SCAN's prefactor, in which any other mode within 15 cm⁻¹ of zero counts as 15. The modes are the whole cell's, at the lower cutoff. Structures and charges are r²SCAN's. In, Ga and Zn count as bonded to O within 2.65, 2.35 and 2.5 Å, and to H within 2.45, 2.2 and 2.25. A bond to O is broken or made if it passes that by 0.15 Å on both sides. Coordinates are in Å from the O, the vacant site, the H or the middle of two H.", "film's_making": "The film is modelled by 6 cubic, periodic and stoichiometric cells of 168 atoms, with no surface and no hydrogen of their own. A learned potential cooled each from a melt, at 10 K/ps from 1,900 to 700 K, at no pressure. 2 more of this film's cells were dropped for beginning to crystallise. r²SCAN relaxed the cells to zero pressure, though a cube keeps a shear stress of about 1 GPa, and aged them: it put a vacancy (neutral, and +2) or a proton at each O, or a hydride beside each metal atom, relaxed, undid that and relaxed again, and kept any form that was over 0.04 eV lower with no O–O or metal–metal bond. A wider search can still find lower ones. A sputtered or ALD film isn't made so, and its structure may differ.", "known_errors": "At 34 sites r²SCAN's search was repeated with twice the effort and another seed. Of their 50 lowest barriers, 37 stayed within 0.05 eV. The rest moved by a median of 24%, and three several-fold, mostly as the defect began in another form. At the full cutoff and with opposite finite differences, 12 hops' r²SCAN prefactors moved by 0.08 of a decade (root mean square; 20%), but the harmonic approximation itself wasn't tested. Converged again in cells eight times as large, in r²SCAN at the lower cutoff, 61 barriers moved by 0.10 eV (root mean square; 12% of their mean), and most where the defect rearranges the film widely. Nine more had saddles whose filled level lay over r²SCAN's conduction edge or within 0.3 eV of it, and at least four of those ionised. Even with their electrons kept at the defect, the nine fell by 25% on average (17% in HSE06 at those structures), and two by over 75%. At the same structures, 31 r²SCAN barriers differed in VASP by 0.05 eV (root mean square; 6%). Against the RPA at the same structures, 36 barriers of defects with H were on average 12% lower in r²SCAN, and 7 to 8% in HSE06 and DD-PBE0, while HISS's scattered by 12%. For 24 of bare vacancies, the root mean square difference was 5% in HSE06 and DD-PBE0, 10% in r²SCAN and 14% in HISS. ", "lab_check": "We found no measured barrier or rate that is known to be this defect's, so these values are unchecked. Models of films' anneals and transistors' drift that were built on like calculations have missed their tests against measurements.", "cell": {"atoms": "In32 Ga16 Zn24 O96", "side_Å": 13.03, "film's_density_g/cm³": 6.04}, "site": "cell 6, site 152 (InGaZn2), an O that was chosen at random, apart from its cell's others", "charges": [{"charge": "+2", "start": {"vacant_O_site_in_the_perfect_film": {"its_metals_(and_how_many_O_each_has)": "Ga at 1.82 Å (4 O), Zn at 1.97 Å (4 O), Zn at 2.02 Å (5 O), In at 2.26 Å (6 O)", "Bader_charge_e": -1.3, "electron's_potential_energy_over_the_mean_at_O_eV": -0.14}}, "search": "12 relaxations at neighbouring places, 22 NEBs and 26 saddles", "hops": [{"hop": "the vacancy moves", "saddles_on_the_way": 1, "film's_change": {"furthest_move": "O by 1.99 Å", "move_over_0.5_Å": "1 O and 1 Zn", "bonds_broken": "1 In–O and 1 Zn–O", "bonds_made": "1 In–O, 1 Ga–O and 1 Zn–O"}, "saddle": {"its_unstable_mode_moves_most": "O", "moving_O's_metals": "Ga at 1.74 Å (4 O), Zn at 1.87 Å (4 O)", "atoms_within_3.5_Å_of_the_moving_O_xyz": "O 0.00 0.00 0.00; Ga 1.59 0.37 -0.62; Zn -1.34 1.24 0.40; O -2.69 -0.20 -0.08; O 2.57 -1.13 -0.49; O 2.38 1.79 0.41; O -0.68 -2.76 1.01; O -1.62 2.02 -1.58; O -0.50 2.57 1.59; O 1.91 1.33 -2.23; In 1.42 1.84 2.30; Zn 0.25 -2.13 2.51; In -2.19 -2.46 -0.32; In -2.62 0.10 -2.17", "imaginary_wavenumber_cm⁻¹": 113}, "end": {"metals_about_the_emptied_site": "In2GaZn"}, "end_over_the_start_eV": {"r²SCAN": -0.21, "HSE06": -0.17, "DD-PBE0": -0.15, "HISS": -0.08, "HSE06, relaxed": -0.18}, "barrier_eV": {"r²SCAN": 0.45, "HSE06": 0.45, "DD-PBE0": 0.45, "HISS": 0.43, "HSE06, relaxed": 0.45}, "barrier's_range_across_methods": {"eV": 0.02, "percent_of_their_mean": 5}, "repeats": [{"method": "Exact exchange with RPA correlation in our DFT code, on r²SCAN's orbitals, with a screening cutoff of 200 eV and at the same k-point and structures. The program warns of so coarse a mesh, but in one InGaZnO₄ cell a 2×2×2 one moved a level and two barriers by under 0.01 eV (about 1% of a barrier).", "barrier_eV": 0.46}], "zero-point_change_eV": -0.01, "rates": {"100 °C": {"prefactor_THz": 66.0, "log10_of_the_rate_per_second": {"r²SCAN": 7.8, "HSE06": 7.8, "DD-PBE0": 7.8, "HISS": 8.0, "HSE06, relaxed": 7.8}, "range_in_decades": 0.3}, "250 °C": {"prefactor_THz": 70.0, "log10_of_the_rate_per_second": {"r²SCAN": 9.5, "HSE06": 9.5, "DD-PBE0": 9.5, "HISS": 9.7, "HSE06, relaxed": 9.6}, "range_in_decades": 0.2}, "400 °C": {"prefactor_THz": 72.0, "log10_of_the_rate_per_second": {"r²SCAN": 10.5, "HSE06": 10.5, "DD-PBE0": 10.5, "HISS": 10.7, "HSE06, relaxed": 10.5}, "range_in_decades": 0.2}}}, {"hop": "the vacancy moves", "saddles_on_the_way": 4, "at_the_highest": "a rearrangement on the way", "film's_change": {"furthest_move": "Ga by 2.42 Å", "move_over_0.5_Å": "1 Ga, 6 O and 2 Zn", "bonds_broken": "3 In–O, 3 Ga–O and 3 Zn–O", "bonds_made": "3 In–O, 3 Ga–O and 3 Zn–O"}, "saddle": {"its_unstable_mode_moves_most": "Ga", "moving_O's_metals": "Zn at 1.88 Å (4 O), In at 2.07 Å (5 O)", "atoms_within_3.5_Å_of_the_moving_O_xyz": "O 0.00 0.00 0.00; Zn 0.19 0.10 1.87; In -1.69 -0.82 -0.87; Ga 1.46 1.55 -1.18; O -0.09 2.06 -1.83; O 2.57 0.17 -1.16; O -2.51 1.41 -0.72; O 2.16 0.00 2.19; Zn -1.26 2.93 -0.46; O -1.34 -2.92 -0.68; Zn 3.25 -0.23 0.65; Ga -0.12 -3.26 0.70; O -0.91 -0.76 3.18", "imaginary_wavenumber_cm⁻¹": 136}, "end": {"metals_about_the_emptied_site": "InZn3"}, "end_over_the_start_eV": {"r²SCAN": 0.08, "HSE06": 0.02, "DD-PBE0": 0.03, "HISS": -0.03, "HSE06, relaxed": 0.0}, "barrier_eV": {"r²SCAN": 1.65, "HSE06": 1.78, "DD-PBE0": 1.81, "HISS": 2.04, "HSE06, relaxed": 1.78}, "barrier's_range_across_methods": {"eV": 0.39, "percent_of_their_mean": 22}, "zero-point_change_eV": -0.09, "rates": {"100 °C": {"prefactor_THz": 1100.0, "log10_of_the_rate_per_second": {"r²SCAN": -7.2, "HSE06": -8.9, "DD-PBE0": -9.4, "HISS": -12.5, "HSE06, relaxed": -9.0}, "range_in_decades": 5.3}, "250 °C": {"prefactor_THz": 810.0, "log10_of_the_rate_per_second": {"r²SCAN": -1.0, "HSE06": -2.2, "DD-PBE0": -2.6, "HISS": -4.8, "HSE06, relaxed": -2.2}, "range_in_decades": 3.8}, "400 °C": {"prefactor_THz": 700.0, "log10_of_the_rate_per_second": {"r²SCAN": 2.5, "HSE06": 1.6, "DD-PBE0": 1.3, "HISS": -0.4, "HSE06, relaxed": 1.5}, "range_in_decades": 2.9}}}, {"hop": "the vacancy moves", "saddles_on_the_way": 3, "film's_change": {"furthest_move": "O by 3.07 Å", "move_over_0.5_Å": "8 O, 3 Zn, 2 Ga and 1 In", "bonds_broken": "5 In–O, 3 Ga–O and 6 Zn–O", "bonds_made": "6 In–O, 2 Ga–O and 5 Zn–O"}, "saddle": {"its_unstable_mode_moves_most": "O", "moving_O's_metals": "Zn at 1.89 Å (4 O), Zn at 2.00 Å (3 O), In at 2.16 Å (5 O)", "atoms_within_3.5_Å_of_the_moving_O_xyz": "O 0.00 0.00 0.00; Zn 0.53 -0.36 1.78; Zn -0.86 1.80 0.00; In -1.40 -1.25 -1.07; O -2.29 0.98 -0.95; O 0.33 0.85 -2.58; Ga 1.83 1.20 -1.63; O 2.77 -0.30 -1.34; O 2.48 -0.50 1.99; O -0.60 -1.41 2.88; O 0.78 1.55 2.80; O -0.02 3.38 0.76; O -3.09 -1.59 0.32", "imaginary_wavenumber_cm⁻¹": 32}, "end": {"metals_about_the_emptied_site": "InGa2Zn"}, "end_over_the_start_eV": {"r²SCAN": 0.12, "HSE06": 0.02, "DD-PBE0": 0.03, "HISS": -0.03, "HSE06, relaxed": 0.02}, "barrier_eV": {"r²SCAN": 1.73, "HSE06": 1.85, "DD-PBE0": 1.88, "HISS": 2.07, "HSE06, relaxed": 1.87}, "barrier's_range_across_methods": {"eV": 0.34, "percent_of_their_mean": 18}, "zero-point_change_eV": -0.07, "other_saddles_that_slow_it": [{"over_r²SCAN's_highest_eV": {"r²SCAN": -0.08, "HSE06": -0.07, "DD-PBE0": -0.07, "HISS": -0.03}, "imaginary_wavenumber_cm⁻¹": 136, "zero-point_change_eV": -0.09, "prefactor_THz": {"100 °C": 1100.0, "250 °C": 810.0, "400 °C": 700.0}}], "rates": {"100 °C": {"prefactor_THz": 500.0, "log10_of_the_rate_per_second": {"r²SCAN": -8.7, "HSE06": -10.3, "DD-PBE0": -10.8, "HISS": -13.3, "HSE06, relaxed": -10.5}, "range_in_decades": 4.6}, "250 °C": {"prefactor_THz": 390.0, "log10_of_the_rate_per_second": {"r²SCAN": -2.1, "HSE06": -3.3, "DD-PBE0": -3.6, "HISS": -5.5, "HSE06, relaxed": -3.4}, "range_in_decades": 3.3}, "400 °C": {"prefactor_THz": 350.0, "log10_of_the_rate_per_second": {"r²SCAN": 1.5, "HSE06": 0.6, "DD-PBE0": 0.4, "HISS": -1.1, "HSE06, relaxed": 0.5}, "range_in_decades": 2.6}}, "notes": ["Its rates count the other saddle given too, while the barrier and the prefactor beside them are those of r²SCAN's highest alone. A height over it is from single points at both saddles, as the search left them, with spin tested only at a narrow gap. Relaxed HSE06 takes HSE06's."]}]}, {"charge": "0", "start": {"vacant_O_site_in_the_perfect_film": {"its_metals_(and_how_many_O_each_has)": "Ga at 1.82 Å (4 O), Zn at 1.97 Å (4 O), Zn at 2.02 Å (5 O), In at 2.26 Å (6 O)", "Bader_charge_e": -1.3, "electron's_potential_energy_over_the_mean_at_O_eV": -0.14}, "trapped_electrons": {"of_the_highest_filled_level": "Ga with 3 O has 21% (and gains 0.79 e), Zn with 3 O has 15% (and gains 0.32 e)", "closest_of_those_metals": "Ga–Zn at 2.50 Å, against 3.17 in the perfect film"}}, "search": "13 relaxations at neighbouring places, 21 NEBs and 19 saddles", "ionising": "It can give electrons to the conduction band. In r²SCAN the lowest such way found has its top 0.49 eV over the start. That is only an upper bound, and has no rate, since the band lies well over its true edge at this k-point. That way is lower than any hop that was found at this charge, so in r²SCAN it would probably ionise first.", "hops": [{"hop": "the vacancy moves", "saddles_on_the_way": 1, "film's_change": {"furthest_move": "O by 2.28 Å", "move_over_0.5_Å": "1 O and 1 Zn", "bonds_broken": "3 In–O and 1 Zn–O", "bonds_made": "2 Ga–O and 2 Zn–O"}, "saddle": {"its_unstable_mode_moves_most": "O", "moving_O's_metals": "Zn at 1.99 Å (4 O), Zn at 2.06 Å (4 O), In at 2.22 Å (5 O), In at 2.37 Å (4 O)", "atoms_within_3.5_Å_of_the_moving_O_xyz": "O 0.00 0.00 0.00; Zn 0.22 -1.95 0.33; Zn -1.47 0.93 -1.10; In 1.62 1.48 -0.33; In -0.71 1.32 1.83; O -0.17 2.37 -1.06; Ga 0.44 -1.47 -2.36; O 2.19 -1.86 0.44; O -2.52 1.74 0.72; O -0.32 -2.91 -1.40; O -3.07 -1.01 0.37; O -0.85 -2.77 1.65; O 3.11 0.74 1.00; In 2.38 -0.73 2.29", "imaginary_wavenumber_cm⁻¹": 259}, "end": {"trapped_electrons": {"of_the_highest_filled_level": "In with 3 O has 30% (and gains 0.91 e)"}, "metals_about_the_emptied_site": "In3Zn"}, "end_over_the_start_eV": {"r²SCAN": -0.46, "HSE06": -0.54, "DD-PBE0": -0.54, "HISS": -0.57, "HSE06, relaxed": -0.51}, "barrier_eV": {"r²SCAN": 1.26, "HSE06": 1.48, "DD-PBE0": 1.61, "HISS": 1.95, "HSE06, relaxed": 1.52}, "barrier's_range_across_methods": {"eV": 0.69, "percent_of_their_mean": 44}, "zero-point_change_eV": -0.07, "rates": {"100 °C": {"prefactor_THz": 680.0, "log10_of_the_rate_per_second": {"DD-PBE0": -6.9}}, "250 °C": {"prefactor_THz": 560.0, "log10_of_the_rate_per_second": {"DD-PBE0": -0.8}}, "400 °C": {"prefactor_THz": 520.0, "log10_of_the_rate_per_second": {"DD-PBE0": 2.7}}}, "notes": ["At the saddle, in r²SCAN, HSE06, HISS and relaxed HSE06, the highest filled level lies over the conduction edge or within 0.3 eV of it, so in a larger cell the band may take its electrons."]}]}], "note_on_the_runs": "A run of rough relaxations has up to four, with the time of all and the steps of the longest.", "run_times": ["rough r²SCAN relaxations of a search, in our DFT code, 7 runs (167 atoms): 54 to 510 s each on 8 vCPUs (AMD EPYC).", "rough r²SCAN bands, with their saddles and descents, in our DFT code, 43 runs (167 atoms): 159 to 1,530 s each on 8 vCPUs (AMD EPYC, Intel Xeon).", "r²SCAN saddle search and single point, in our DFT code, 5 runs (167 atoms): 270 to 616 s each on 8 vCPUs (AMD EPYC).", "single points in HSE06, DD-PBE0, HISS, with the search for lower states, in our DFT code, 8 runs (167 atoms): 37 to 123 s each on one H200.", "HSE06 saddle search and single point, in our DFT code, 4 runs (167 atoms): 31 to 37 s each on one H200.", "r²SCAN relaxation and single point, in our DFT code, 4 runs (167 atoms): 171 to 240 s each on 8 vCPUs (AMD EPYC).", "HSE06 relaxation and single point, in our DFT code, 4 runs (167 atoms): 19 to 29 s each on one H200.", "the whole cell's rough r²SCAN force constants, by finite differences, in our DFT code, 6 runs (167 atoms): 160 to 220 s each on one H200.", "single point with r²SCAN, then the RPA, in our DFT code, 3 runs (167 atoms): 88 to 101 s each on one H200.", "the whole cell's rough r²SCAN force constants, by finite differences, in our DFT code, 3 runs (167 atoms): 185 to 216 s each on one H100.", "single points in r²SCAN, HSE06, DD-PBE0, HISS, with the search for lower states, in our DFT code, 5 runs (167 atoms): 42 to 55 s each on one H100."]}